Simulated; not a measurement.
{"formula": "Zr5Mn4Ni", "space_group": "P4/mmm", "property": "plasma frequency and Fermi velocity", "method": {"name": "r²SCAN", "program": "The DFT code and BoltzTraP2 26.3.1", "known_error": "In our tests on 28 metals, its plasma frequencies missed the measured ones by 13% in the median and were mostly too high, most of all in the magnets Fe and FeSn, at 1.7 and 2.6 times the measured."}, "notes": ["BoltzTraP2 interpolated the bands from 759 irreducible k-points. The sums over the Fermi surface are at 300 K, without spin–orbit coupling. The plasma frequency is Drude's, unscreened. All electrons are taken to have one mean free path λ, which isn't calculated. Correlations that make electrons heavier are left out.", "These are the figures of the magnetic order that is given, and can change much with that order.", "The remaining notes are on the crystal's structure and ground state.", "r²SCAN can give a metal moments that are too large, or that the real one lacks, and can choose the wrong order.", "r²SCAN's large moments on Mn made several metals' volumes over 5% too large in our tests."], "caution": "The crystal's structure or ground state is in some doubt; see the notes after the results.", "structure": {"cell": {"a": 3.09, "c": 19.211}, "sites": [["Zr", "1a", 0, 0, 0], ["Zr", "2g", 0, 0, 0.2056], ["Zr", "2g", 0, 0, 0.4116], ["Mn", "2h", 0.5, 0.5, 0.1044], ["Mn", "2h", 0.5, 0.5, 0.3099], ["Ni", "1d", 0.5, 0.5, 0.5]], "relaxed_in": "r²SCAN", "starting_structure": "a guess, made by putting other elements into a known structure and scaling its cell"}, "values": {"plasma_frequency_eV": 3.22, "rms_fermi_velocity_1e5_m_per_s": 3.19, "resistivity_times_mean_free_path_1e-16_ohm_m2": 16.6, "lowest_plasma_frequency_eV": 1.72, "highest_plasma_frequency_eV": 3.76, "resistivity_times_mean_free_path_along_best_axis_1e-16_ohm_m2": 12.3, "resistivity_times_mean_free_path_along_worst_axis_1e-16_ohm_m2": 52.6, "spin_polarisation_of_current_percent": -4}, "ground_state": {"method": "r²SCAN", "program": "dft", "energy_above_hull_meV_per_atom": 115, "magnetic_order": "ferrimagnetic", "kind_of_order_is_decided_in_this_method": false}, "notes_on_the_results": {"notes": ["The plasma frequency is 3.76 eV in the ab plane and 1.72 along c, with a root mean square of 3.22.", "The resistivity times λ is 12.3 × 10⁻¹⁶ Ω m² in the ab plane and 52.6 along c, with a harmonic mean of 16.6.", "The mean plasma frequency is 2.23 eV for the majority spin and 2.33 eV for the minority spin, which add in squares. In these sums the two spins have 0.35 and 0.37 states per eV and atom, with root-mean-square velocities of 3.17 and 3.21 × 10⁵ m/s. With one relaxation time, the current's spin polarisation is 4%, in favour of the minority spin.", "The remaining notes are on the crystal's structure and ground state.", "The crystal's relaxation moved far from the starting structure.", "The magnetic order is undecided, since the lowest states are too close to rank with confidence.", "Against the structure on which the magnetic orders were first compared, the lowest one's relaxation strains the crystal by up to 2.7%."]}, "run_times": {"this_property": ["r²SCAN single point with band energies, 8 runs (10 atoms, 484 k-points, spin-polarised): from 18 s (bands at 63 k-points) to 39 s (bands at 320 k-points) on 16 vCPUs (AMD EPYC), summing to 4.2 min.", "BoltzTraP2, band interpolation and Boltzmann transport, 4 runs (10 atoms): from 4 s (19 bands, 63 irreducible k-points) to 9 s (21 bands, 759 irreducible k-points) on 4 vCPUs (AMD EPYC), summing to 23 s.", "Together these used 68 vCPU-minutes."]}}